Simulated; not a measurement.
{"formula": "La2MoO4(SeO3)2", "space_group": "P-1", "property": "orbital make-up of the electronic states", "method": {"name": "r²SCAN, with Löwdin's projections of the states", "program": "our DFT code", "known_error": "In our tests on 61 crystals, our DFT code and VASP agreed within 0.05 eV on a centre and 1 point on a share nine times in ten, but another choice of orbitals often changes a share by 10 to 60% of itself, and typically moves a centre by 0.1 eV, or by 0.3 for an early metal's d and 0.7 for a metal's p."}, "notes": ["Our DFT code projects the states on free atoms' orbitals, made orthogonal by Löwdin's method, and our own script averages over energy, so counts and shares are approximate.", "A shell's centre is the mean energy of the middle 80% of its filled states, over all its element's atoms, and its marks are the means around their 10% and 90% points. Its count includes its share of the bonds, so a formally empty shell has one too.", "What a shell has below the lowest energy that is counted, as in the 2s bands of N, O and F, is left out, so its count can be short.", "Energies are from the valence-band top, and states are counted down to −12 eV. A shell may have gaps between its marks, so its centre is a mean and needn't be a level. Weight in a distant band can pull a mark far out, and the centre too.", "The shares of the highest filled and the lowest empty state are means over any states that are degenerate with them. Those within 0.3 eV can differ, since a flatter band nearby can outweigh that state.", "The rest of the states lies in shells that aren't named, such as most elements' outer s, or in no orbital, as between the atoms. Most metals' empty p shells aren't projected on, so their neighbours' counts and shares take in part of that weight.", "The d shell of La is wide enough to take in part of the neighbours' states, so its weight in the filled states can be too high.", "The f shell of La is empty in the free atom, so its count is mixed in from other states, and its weight in the filled states depends much on the projection.", "r²SCAN puts the empty f levels of La too low, so their share of the lowest empty states can be too high.", "These states are calculated without spin–orbit coupling, which would split Se 4p.", "The remaining notes are on the crystal's structure and ground state.", "In a wide-gap oxide of Ti, V, Nb, Ta, Mo or W, the gap in r²SCAN is typically 0 to 15% below the measured edge of absorption, by our tests."], "values": {"filled_shells": {"La 5d": {"electrons_per_atom": 1.1, "centre_eV": -3.33, "lower_mark_eV": -5.9, "upper_mark_eV": -1.3}, "La 4f": {"electrons_per_atom": 0.2, "centre_eV": -2.25, "lower_mark_eV": -5.0, "upper_mark_eV": -0.8}, "Mo 4d": {"electrons_per_atom": 3.4, "centre_eV": -4.2, "lower_mark_eV": -4.8, "upper_mark_eV": -3.4}, "Se 4p": {"electrons_per_atom": 2.1, "centre_eV": -4.75, "lower_mark_eV": -6.0, "upper_mark_eV": -1.2}, "O 2p": {"electrons_per_atom": 4.8, "centre_eV": -2.52, "lower_mark_eV": -5.2, "upper_mark_eV": -0.9}}, "shares_within_0.3_eV_of_the_valence_band_top_percent": {"O 2p": 71, "Se 4p": 12, "La 5d": 2, "La 4f": 1, "the rest": 14}, "shares_within_0.3_eV_of_the_conduction_band_bottom_percent": {"Mo 4d": 52, "O 2p": 30, "La 5d": 7, "La 4f": 5, "Se 4p": 1, "the rest": 5}, "shares_of_the_highest_filled_state_percent": {"O 2p": 72, "Se 4p": 12, "La 5d": 2, "La 4f": 1, "the rest": 13}, "shares_of_the_lowest_empty_state_percent": {"Mo 4d": 51, "O 2p": 26, "La 5d": 12, "La 4f": 4, "Se 4p": 2, "the rest": 5}}, "structure": {"cell": {"a": 5.432, "b": 7.011, "c": 12.896, "alpha": 85.46, "beta": 83.98, "gamma": 70.07}, "sites": [["La", "2i", 0.0827, 0.3857, 0.3525], ["La", "2i", 0.168, 0.1965, 0.0483], ["Mo", "2i", 0.3606, 0.7784, 0.4423], ["Se", "2i", 0.2631, 0.9273, 0.7774], ["Se", "2i", 0.3944, 0.6035, 0.1323], ["O", "2i", 0.1211, 0.7422, 0.7788], ["O", "2i", 0.147, 0.6283, 0.4681], ["O", "2i", 0.1528, 0.9917, 0.9032], ["O", "2i", 0.1757, 0.0214, 0.3953], ["O", "2i", 0.1818, 0.6636, 0.2387], ["O", "2i", 0.1892, 0.5585, 0.0472], ["O", "2i", 0.3646, 0.3397, 0.6436], ["O", "2i", 0.4167, 0.2141, 0.2043], ["O", "2i", 0.4319, 0.8291, 0.0825], ["O", "2i", 0.4728, 0.7869, 0.5646]], "relaxed_in": "r²SCAN", "starting_structure": "a guess, made by putting other elements into another crystal's structure, and relaxing or resizing it with learned potentials"}, "ground_state": {"method": "r²SCAN", "program": "our DFT code", "energy_above_hull_meV_per_atom": 0, "magnetic_order": "none"}, "run_times": {"this_property": ["Our DFT code, r²SCAN single point with density of states (30 atoms, 60 k-points, 495-point k-mesh for the density of states): 3.0 min on 16 vCPUs (Intel Xeon)."]}}